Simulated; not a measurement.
{"subject": "A substitution in water: the Si–O bond of SiH₂(GeH₃)–OH, attacked in water by H₃O⁺ (hydrolysis), with 3 further water molecules", "context": "The cluster is a free molecule that stands for one site of SiGe, with no lattice to hold it. The etchant is met in acid baths. Clusters and etchants are crossed systematically, so this needn't be a workable etch, and one step's rate isn't a film's etch rate.", "cluster_smiles": "[GeH3][SiH2:1][OH:2]", "etchant_smiles": "[OH3+:3]", "numbered_atoms": "1 is the centre, 2 leaves it, and 3 or an atom like it attacks. Protons on N, O, S and halogens are free to move, so the names are of the starting forms.", "total_charge": 1, "method": {"search": "A learned potential (OrbMol-v2), with a correction for the solvent that we fitted to DFT, searched at random for the complexes, intermediates and saddles, with protons passing directly or by way of the other molecules. It kept only paths on which the named etchant breaks the named bond, though a water may bind the centre too, and which leave the cluster's other bonds whole. So an attack by another of the molecules, on another bond or on a capping group may be faster. Most of that search ran on a quicker network that we taught to copy the potential, which then refined the lowest. All structures are closed shells, so no path by way of radicals, or of the solid's own electrons and holes, was searched.", "structures_and_vibrations": "B3LYP-D4 in PySCF, in a C-PCM continuum of water with SMD's radii (but at least 2 Å for metals), then converged the lowest candidates, followed each saddle downhill to both its ends by relaxations in short steps, and gave the vibrations, by differences of its forces. Its basis is def2-SVP on H to F, and def2-TZVP on heavier atoms without the main groups' f functions, with diffuse functions on N, chalcogens and halogens. Every structure, vibration and energy here is from DFT or beyond. ", "energies": "Final energies are single points by PySCF, in the def2-TZVPD basis with density fitting, in SMD's continuum of water at 25 °C, with SMD18's radii for Br and I and at least 2 Å for each metal. Elements past Kr have def2's scalar-relativistic core potentials, and there is no other relativity, no spin–orbit coupling and no counterpoise correction. The second continuum is C-PCM, with 1.2 times the van der Waals radii (1.32 Å for H, and at least 2.4 Å for metals) and no surface tensions. The values in a vacuum are on the same structures. There most ions with two or more negative charges don't bind their last electrons, which only the basis holds in. CCSD(T) is a composite estimate of its basis limit in a vacuum, with ωB97M-V's solvation energy added: Hartree–Fock in quadruple zeta, MP2's correlation extrapolated from triple and quadruple zeta (both by PySCF), and Psi4's DLPNO-CCSD(T) less its local MP2 in triple zeta, with its normal cut-offs, but for a tight one on pairs and looser ones on triples. The bases are jun-cc-pV(n+d)Z for H, B to F and Al to Cl, cc-pwCVnZ for the d block, and aug-cc-pwCVnZ less its highest diffuse shell for the heavier p block, with core potentials from Cu on. The d block's outer cores and the heavier p block's d shells are correlated, and other cores are frozen. On 14 small reactions of ours, the local approximation was 0.014 eV (0.6% of their mean size) from canonical CCSD(T) on average, and at most 0.04 eV (3%), and bound every complex a little too weakly.", "charges_and_bond_orders": "Charges, Wiberg's bond orders (both in intrinsic atomic orbitals) and frontier levels are ωB97M-V's in SMD. Atoms are numbered by their lines in that point's own structure, and angles are in degrees.", "free_energies": "A free energy adds to each method's energy the zero-point and thermal terms of a rigid rotor and harmonic oscillator, with Grimme's free-rotor entropy for soft modes, at 1 mol/L. Each state is the lowest arrangement that was found for it, with no symmetry number or entropy of conformers, so values are for one bond. Changes of conformer and of hydrogen bonds, the moves of protons away from an intermediate's centre or within the reactants' and products' complexes, and a metal's uptake of water are all taken to be fast.", "barriers_and_rates": "The barrier is the largest rise in free energy along the path, from the separate reactants, their complex, or any intermediate that is reached before that rise's top. B3LYP-D4, with estimated thermal terms, judges which minima off the path are so reached. But where such a minimum seemed deep enough to raise the barrier, and its way in lay within about 30 kJ/mol of that top, ωB97M-V at 25 °C settles it for all methods. Every method's barrier is along the path that is lowest by ωB97M-V, which needn't be its own lowest. Rates are Eyring's, with no tunnelling or recrossing. The continuum is that of pure water at 25 °C at every temperature, which is a rough stand-in for a hot or concentrated bath, and its own entropy is counted in the energy. Bringing molecules together costs a gas's entropy here, so a barrier from the separate reactants probably grows too fast with temperature, by roughly 15 kJ/mol in 100 K, and these rates give no reliable activation energy."}, "known_errors": "These calculations missed their check against measurements, in every method. On 31 measured rates of molecules in water, ωB97M-V's barriers are 13 kJ/mol (17%) off on average, which is over a hundredfold in rate. It orders 49 of 53 clearly different pairs of molecules' rates rightly, but its differences are about as far off as the measured ones are large. Against 19 etch rates of Si, Ge and their compounds, each taken as one site's barrier, it's 27 kJ/mol (30%) off, and orders only 16 of 21 clear pairs rightly, so it doesn't predict selectivities. Its 22 activation energies are 30 kJ/mol (51%) too low on average. No molecule tested an oxidation, fluoride's attack on Si, or any bond of Si or Ge but Si–O, and nothing tested HfO₂, ZrO₂, a low-k film or any III–V compound but AlN. For Si–O bonds, ωB97M-V's barriers are 13 kJ/mol (19%) too high on average for four methylsiloxanes with H₃O⁺ and OH⁻, but 30 (30%) too low against six etch rates of silica. H₃O⁺ has to stay beside the bond, and one of its own few waters attacks, so its barrier is probably higher than in a bath. Water's own path also runs in such a bath, so a barrier above water's doesn't mean that this etchant slows the step. In our own tests, three new searches in place of the one, with an earlier and less thorough way of following them up, moved 102 barriers by 4 kJ/mol (6%) on average, 13 of them by over 10, and by at most 26. Converging and vibrating the structures again in a triple-zeta basis on every atom moved 21 smaller cases' barriers by 1.2 kJ/mol (1.4%) on average, and by at most 4. The forces leave out the grid's response. Adding it, on a finer grid, moved 34 structures' free energies by 0.3 kJ/mol on average (0.4% of a typical barrier), and by at most 3.", "separate_reactants": {"about": "The zero of every level is the cluster alone at 1 mol/L, and the etchant together with its waters at 1 mol/L, each in the continuum.", "cluster": {"centre": "Si2", "centre's_charge": 0.92, "centre's_neighbours": [{"atoms": "Si2–O1", "group": "OH, which leaves", "length_ang": 1.669, "bond_order": 0.75, "charge": -0.91, "hydrogen_bonds_accepted": 0}, {"atoms": "Si2–Ge3", "group": "GeH₃", "length_ang": 2.392, "bond_order": 0.96, "charge": 0.18, "angle_from_the_leaving_atom": 112}, {"atoms": "Si2–H5", "group": "H", "length_ang": 1.482, "bond_order": 0.93, "charge": -0.16, "angle_from_the_leaving_atom": 105}, {"atoms": "Si2–H6", "group": "H", "length_ang": 1.488, "bond_order": 0.9, "charge": -0.18, "angle_from_the_leaving_atom": 110}], "highest_filled_eV": -9.682, "lowest_empty_eV": 0.951}, "etchant_with_its_waters": {"molecules": "H₃O⁺ + 3 H₂O", "highest_filled_eV": -12.24, "imaginary_modes_counted_as_real_per_cm": ["30i"]}}, "mechanism": "associative: the centre takes a new group, and the bond breaks afterwards", "lowest_path_found": [{"point": "the reactants' complex", "molecules": "GeSiH₆O + H₃O⁺ + 3 H₂O", "centre": "Si2", "centre's_charge": 0.89, "centre's_neighbours": [{"atoms": "Si2–O3", "group": "OH, which leaves", "length_ang": 1.679, "bond_order": 0.72, "charge": -0.88, "hydrogen_bonds_accepted": 1}, {"atoms": "Si2–Ge1", "group": "GeH₃", "length_ang": 2.392, "bond_order": 0.96, "charge": 0.19, "angle_from_the_leaving_atom": 110}, {"atoms": "Si2–H11", "group": "H", "length_ang": 1.486, "bond_order": 0.92, "charge": -0.16, "angle_from_the_leaving_atom": 110}, {"atoms": "Si2–H12", "group": "H", "length_ang": 1.482, "bond_order": 0.93, "charge": -0.15, "angle_from_the_leaving_atom": 105}]}, {"point": "saddle 1", "what": "Between the two ends of its descents, Si2–O7 forms and H13 moves from O4 to O3.", "unstable_mode_per_cm": "430i", "that_mode_mostly_changes": ["O4–H13", "O3–H13"], "free_energy_at_25_C_kJ_per_mol": {"ωB97M-V": 43.7, "PBE0-D3(BJ)": 41.9, "r²SCAN-D4": 41.7, "LC-ωPBE-D3(BJ)": 44.1, "CCSD(T)": 48.6, "ωB97M-V in C-PCM": 44.4}, "energy_without_thermal_terms_by_ωB97M-V_kJ_per_mol": -6.3, "note": "By ωB97M-V, with the thermal terms, it lies under a neighbouring minimum, and so is no barrier from that side.", "centre": "Si2", "centre's_charge": 0.85, "centre's_neighbours": [{"atoms": "Si2–O3", "group": "OH₂, which leaves", "length_ang": 1.746, "bond_order": 0.58, "charge": -0.77, "hydrogen_bonds_accepted": 0}, {"atoms": "Si2–Ge1", "group": "GeH₃", "length_ang": 2.389, "bond_order": 0.97, "charge": 0.2, "angle_from_the_leaving_atom": 105}, {"atoms": "Si2–O7", "group": "OH₂", "length_ang": 2.585, "bond_order": 0.12, "charge": -0.75, "hydrogen_bonds_accepted": 0, "angle_from_the_leaving_atom": 173}, {"atoms": "Si2–H11", "group": "H", "length_ang": 1.474, "bond_order": 0.94, "charge": -0.14, "angle_from_the_leaving_atom": 99}, {"atoms": "Si2–H12", "group": "H", "length_ang": 1.476, "bond_order": 0.93, "charge": -0.15, "angle_from_the_leaving_atom": 102}], "other_changing_bonds": [{"atoms": "O3–H13", "length_ang": 1.162, "bond_order": 0.46}, {"atoms": "O4–H13", "length_ang": 1.257, "bond_order": 0.37}], "other_imaginary_modes_counted_as_real_per_cm": ["6i"]}, {"point": "intermediate 1", "what": "an adduct", "molecules": "GeSiH₉O₂⁺ + 3 H₂O", "free_energy_at_25_C_kJ_per_mol": {"ωB97M-V": 48.1, "PBE0-D3(BJ)": 49.0, "r²SCAN-D4": 50.0, "LC-ωPBE-D3(BJ)": 50.1, "CCSD(T)": 52.6, "ωB97M-V in C-PCM": 45.4}, "energy_without_thermal_terms_by_ωB97M-V_kJ_per_mol": -13.3, "centre": "Si2", "centre's_charge": 0.84, "centre's_neighbours": [{"atoms": "Si2–O3", "group": "OH₂, which leaves", "length_ang": 1.796, "bond_order": 0.52, "charge": -0.73, "hydrogen_bonds_accepted": 0}, {"atoms": "Si2–Ge1", "group": "GeH₃", "length_ang": 2.389, "bond_order": 0.97, "charge": 0.21, "angle_from_the_leaving_atom": 103}, {"atoms": "Si2–O7", "group": "OH₂", "length_ang": 2.363, "bond_order": 0.19, "charge": -0.72, "hydrogen_bonds_accepted": 0, "angle_from_the_leaving_atom": 173}, {"atoms": "Si2–H11", "group": "H", "length_ang": 1.472, "bond_order": 0.94, "charge": -0.14, "angle_from_the_leaving_atom": 97}, {"atoms": "Si2–H12", "group": "H", "length_ang": 1.472, "bond_order": 0.94, "charge": -0.14, "angle_from_the_leaving_atom": 97}], "imaginary_modes_counted_as_real_per_cm": ["24i"]}, {"point": "saddle 2", "what": "Between the two ends of its descents, Si2–O3 breaks and H20 moves from O6 to O4.", "unstable_mode_per_cm": "424i", "that_mode_mostly_changes": ["O4–H20", "O6–H20"], "free_energy_at_25_C_kJ_per_mol": {"ωB97M-V": 45.9, "PBE0-D3(BJ)": 44.2, "r²SCAN-D4": 44.0, "LC-ωPBE-D3(BJ)": 46.4, "CCSD(T)": 51.0, "ωB97M-V in C-PCM": 46.8}, "energy_without_thermal_terms_by_ωB97M-V_kJ_per_mol": -6.5, "note": "By ωB97M-V, with the thermal terms, it lies under a neighbouring minimum, and so is no barrier from that side.", "centre": "Si2", "centre's_charge": 0.85, "centre's_neighbours": [{"atoms": "Si2–O3", "group": "OH₂, which leaves", "length_ang": 2.578, "bond_order": 0.12, "charge": -0.75, "hydrogen_bonds_accepted": 0}, {"atoms": "Si2–Ge1", "group": "GeH₃", "length_ang": 2.389, "bond_order": 0.97, "charge": 0.2, "angle_from_the_leaving_atom": 81}, {"atoms": "Si2–O6", "group": "OH₂", "length_ang": 1.746, "bond_order": 0.58, "charge": -0.77, "hydrogen_bonds_accepted": 0, "angle_from_the_leaving_atom": 173}, {"atoms": "Si2–H11", "group": "H", "length_ang": 1.476, "bond_order": 0.93, "charge": -0.15, "angle_from_the_leaving_atom": 76}, {"atoms": "Si2–H12", "group": "H", "length_ang": 1.474, "bond_order": 0.94, "charge": -0.14, "angle_from_the_leaving_atom": 76}], "other_changing_bonds": [{"atoms": "O4–H20", "length_ang": 1.256, "bond_order": 0.37}, {"atoms": "O6–H20", "length_ang": 1.163, "bond_order": 0.46}], "other_imaginary_modes_counted_as_real_per_cm": ["17i"]}, {"point": "the products' complex", "molecules": "GeSiH₆O + H₃O⁺ + 3 H₂O", "energy_without_thermal_terms_by_ωB97M-V_kJ_per_mol": -32.6, "centre": "Si2", "centre's_charge": 0.89, "centre's_neighbours": [{"atoms": "Si2–O3", "group": "OH₂, which leaves", "length_ang": 4.245, "bond_order": 0, "charge": -0.72, "hydrogen_bonds_accepted": 1}, {"atoms": "Si2–Ge1", "group": "GeH₃", "length_ang": 2.393, "bond_order": 0.96, "charge": 0.19}, {"atoms": "Si2–O5", "group": "OH", "length_ang": 1.677, "bond_order": 0.72, "charge": -0.87, "hydrogen_bonds_accepted": 1}, {"atoms": "Si2–H11", "group": "H", "length_ang": 1.482, "bond_order": 0.93, "charge": -0.15}, {"atoms": "Si2–H12", "group": "H", "length_ang": 1.486, "bond_order": 0.92, "charge": -0.16}], "imaginary_modes_counted_as_real_per_cm": ["25i"]}], "barrier": {"range_over_the_methods_kJ_per_mol": 5.8, "that_range_as_percent_of_ωB97M-V's_barrier": 12, "by_ωB97M-V_it_runs": "from the separate reactants to intermediate 1", "its_parts_by_ωB97M-V_kJ_per_mol": {"energy_in_a_vacuum": -52.3, "the_continuum": 39.0, "zero_point_energy": 11.1, "thermal_enthalpy": 0.1, "minus_T_times_entropy": 50.2}, "the_same_rise_by_the_structures'_B3LYP-D4_kJ_per_mol": 50.3}, "rates": [{"celsius": 25, "barrier_by_ωB97M-V_kJ_per_mol": 48.1, "log10_of_the_rate_per_second_with_1_mol_per_L_of_etchant": {"ωB97M-V": 4.4, "PBE0-D3(BJ)": 4.2, "r²SCAN-D4": 4.0, "LC-ωPBE-D3(BJ)": 4.0, "CCSD(T)": 3.6, "ωB97M-V in C-PCM": 4.6}, "log10_of_the_dilute_rate_constant_from_the_separate_reactants_by_ωB97M-V_L_per_mol_s": 4.4}, {"celsius": 80, "barrier_by_ωB97M-V_kJ_per_mol": 57.3, "log10_of_the_rate_per_second_with_1_mol_per_L_of_etchant": {"ωB97M-V": 4.4, "PBE0-D3(BJ)": 4.3, "r²SCAN-D4": 4.1, "LC-ωPBE-D3(BJ)": 4.1, "CCSD(T)": 3.7, "ωB97M-V in C-PCM": 4.6}}, {"celsius": 160, "barrier_by_ωB97M-V_kJ_per_mol": 70.5, "log10_of_the_rate_per_second_with_1_mol_per_L_of_etchant": {"ωB97M-V": 4.5, "PBE0-D3(BJ)": 4.4, "r²SCAN-D4": 4.2, "LC-ωPBE-D3(BJ)": 4.2, "CCSD(T)": 3.9, "ωB97M-V in C-PCM": 4.6}}], "starts_in_the_search": 10724, "series": ["Si–OH, with H or GeH₃ on the centre, in which what changes is the number of GeH₃ groups on the centre", "SiH₂(GeH₃)–OH with each etchant"], "structures_ang": {"the separate cluster": ["O 0.333 -1.542 1.382", "Si -0.451 -0.952 0.032", "Ge 0.114 1.328 -0.421", "H 1.301 -1.498 1.406", "H -1.893 -1.094 0.346", "H -0.136 -1.789 -1.157", "H 1.632 1.480 -0.653", "H -0.284 2.247 0.753", "H -0.616 1.819 -1.689"], "the reactants' complex": ["Ge 1.811 0.270 1.759", "Si 0.879 2.064 0.480", "O -0.581 1.582 -0.193", "O -0.614 -0.226 -2.075", "O -2.045 -0.031 1.411", "O -1.966 -1.858 -0.666", "O 1.849 -0.968 -2.150", "H 0.770 -0.244 2.777", "H 3.066 0.725 2.532", "H 2.206 -0.915 0.853", "H 0.665 3.260 1.336", "H 1.737 2.437 -0.669", "H -1.195 1.091 0.417", "H 0.351 -0.566 -2.133", "H -0.594 0.559 -1.434", "H -1.174 -0.942 -1.578", "H -2.892 0.259 1.786", "H -1.494 -0.272 2.176", "H -2.104 -1.296 0.134", "H -2.854 -2.057 -1.004", "H 2.176 -1.018 -1.235", "H 2.003 -1.852 -2.522"], "saddle 1": ["Ge 0.034 2.264 0.376", "Si 0.197 0.722 -1.441", "O -0.127 -0.847 -0.746", "O 1.536 -2.295 0.241", "O -0.043 -2.891 2.256", "O -1.938 -1.130 1.139", "O 0.797 2.898 -2.700", "H -0.961 3.393 0.044", "H -0.452 1.546 1.654", "H 1.408 2.899 0.670", "H 1.545 0.470 -1.981", "H -0.858 0.838 -2.466", "H 0.710 -1.538 -0.330", "H 1.700 -3.084 -0.302", "H 1.030 -2.604 1.058", "H -0.894 -0.939 -0.101", "H 0.253 -2.593 3.130", "H -0.779 -2.287 2.009", "H -2.075 -0.283 1.595", "H -2.827 -1.453 0.916", "H 0.130 3.600 -2.632", "H 1.616 3.314 -2.389"], "intermediate 1": ["Ge -1.253 1.175 -1.094", "Si 1.082 0.693 -1.258", "O 1.345 -0.435 0.114", "O 0.677 0.360 2.429", "O -0.096 -2.526 0.179", "O -1.389 -1.473 2.381", "O 1.031 2.142 -3.125", "H -1.886 0.437 0.103", "H -1.470 2.690 -0.911", "H -1.976 0.737 -2.383", "H 1.523 -0.217 -2.328", "H 2.030 1.732 -0.825", "H 1.167 -0.071 1.068", "H 1.311 0.168 3.138", "H -0.076 -0.265 2.566", "H 0.830 -1.334 0.087", "H -0.620 -2.299 0.986", "H 0.368 -3.352 0.388", "H -2.232 -1.056 2.135", "H -1.593 -2.018 3.158", "H 0.468 1.855 -3.862", "H 0.758 3.057 -2.945"], "saddle 2": ["Ge 1.825 -0.438 -1.311", "Si 0.357 -1.570 0.196", "O 1.645 -3.606 -0.719", "O -2.755 0.426 -0.048", "O 0.327 2.062 1.406", "O -0.656 -0.323 0.880", "O -2.114 2.951 0.307", "H 1.558 -0.882 -2.762", "H 1.620 1.090 -1.225", "H 3.296 -0.751 -0.971", "H 1.001 -2.148 1.391", "H -0.687 -2.420 -0.405", "H 2.606 -3.566 -0.587", "H 1.540 -3.738 -1.675", "H -3.509 0.188 0.517", "H -2.632 1.425 0.036", "H 1.133 2.219 0.885", "H 0.554 2.308 2.317", "H -0.229 0.544 1.163", "H -1.689 -0.029 0.435", "H -1.977 3.465 -0.504", "H -1.215 2.792 0.671"], "the products' complex": ["Ge 0.878 -2.041 -1.261", "Si -0.804 -2.049 0.441", "O 2.446 0.336 1.770", "O -0.065 2.808 -0.432", "O -1.406 -0.499 0.657", "O -1.717 0.925 -1.618", "O 0.096 1.376 1.668", "H 0.337 -1.346 -2.529", "H 1.303 -3.476 -1.634", "H 2.135 -1.272 -0.804", "H -0.259 -2.445 1.761", "H -1.911 -2.970 0.075", "H 2.509 -0.333 1.067", "H 1.038 0.976 1.727", "H -0.689 2.250 -0.954", "H -0.511 3.662 -0.314", "H -1.634 0.000 -0.174", "H 2.599 -0.152 2.596", "H -2.602 1.165 -1.937", "H -1.301 0.440 -2.352", "H -0.514 0.616 1.385", "H 0.073 2.028 0.863"]}, "run_times": ["search by a learned potential (OrbMol-v2) plus a model of solvation, 2 runs (13 to 22 atoms): 310 to 1,037 s each on 16 vCPUs (AMD EPYC).", "convergence of saddles, with the descents to their ends, by B3LYP-D4 in C-PCM water, in PySCF, 2 runs (22 atoms): 673 to 680 s each on 8 vCPUs (AMD EPYC).", "relaxation of the lowest candidates by B3LYP-D4 in C-PCM water, in PySCF, 3 runs (22 atoms): 321 to 509 s each on 8 vCPUs (AMD EPYC).", "vibrations by B3LYP-D4 in C-PCM water, in PySCF, 5 runs (22 atoms): 250 to 643 s each on 16 vCPUs (AMD EPYC).", "search by a learned potential (OrbMol-v2) plus a model of solvation, 2 runs (3 to 9 atoms): 10 to 30 s each on 4 vCPUs (AMD EPYC).", "relaxation of the lowest candidates by B3LYP-D4 in C-PCM water, in PySCF, 3 runs (3 to 13 atoms): 17 to 107 s each on 4 vCPUs (AMD EPYC).", "vibrations by B3LYP-D4 in C-PCM water, in PySCF, 3 runs (3 to 13 atoms): 7 to 149 s each on 4 vCPUs (AMD EPYC, Intel Xeon).", "def2-TZVPD single points in PySCF, in four functionals in SMD water, and in ωB97M-V also in C-PCM and a vacuum, 8 runs (3 to 22 atoms): 18 to 413 s each on 4 vCPUs (AMD EPYC, Intel Xeon)."]}